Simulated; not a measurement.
{"formula": "Rb5GdO4", "space_group": "Pmmn", "property": "Bader charges", "method": {"name": "r²SCAN+rVV10, with Bader's analysis of the density", "program": "our DFT code", "known_error": "In our tests on over 100 crystals, our DFT code's and VASP's mean charges of an element differed by 0.01 e in the median, and by about 0.3 e at most, in perchlorates, where our DFT code's match a calculation with all the electrons."}, "notes": ["A Bader charge is not an oxidation state: in a salt it's usually smaller, and in an alloy it also counts how the atoms share the space.", "Our own script averages the atoms' charges, and gives any maximum of the density on a bond between two like atoms of a non-metal or metalloid to those atoms.", "The remaining notes are on the crystal's structure and ground state.", "The gap in r²SCAN+rVV10 is typically 20 to 30% too narrow, by our tests.", "r²SCAN+rVV10 can choose the wrong magnetic order, or give one to a crystal that really has none."], "caution": "The crystal's structure or ground state is in some doubt; see the notes after the results.", "values": {"mean_charges_e": {"Rb": 0.79, "Gd": 1.91, "O": -1.46}, "mean_basin_volumes_Å3": {"Rb": 27.5, "Gd": 19.4, "O": 21.4}}, "structure": {"origin_choice": 2, "cell": {"a": 8.462, "b": 8.958, "c": 6.551}, "sites": [["Rb", "2a", 0.25, 0.25, 0.1667], ["Rb", "8g", 0.0148, 0.5609, 0.2599], ["Gd", "2b", 0.25, 0.75, 0.7848], ["O", "4e", 0.25, 0.5429, 0.9642], ["O", "4f", 0.5302, 0.25, 0.3901]], "relaxed_in": "r²SCAN+rVV10", "starting_structure": "a guess, made by putting other elements into another crystal's structure, and relaxing or resizing it with learned potentials"}, "ground_state": {"method": "r²SCAN+rVV10", "program": "our DFT code", "energy_above_hull_meV_per_atom": 22, "magnetic_order": "ferromagnetic", "kind_of_order_is_decided_in_this_method": false}, "notes_on_the_results": {"notes": ["The basins leave out 2% of the cell, where the density is under 0.001 electrons per bohr³.", "The remaining notes are on the crystal's structure and ground state.", "The magnetic order is undecided, since the lowest states are too close to rank with confidence."]}, "run_times": {"this_property": ["Our DFT code, r²SCAN+rVV10 single point with Bader charges (20 atoms, 72 k-points, spin-polarised): 58 s on 16 vCPUs (Intel Xeon)."]}}